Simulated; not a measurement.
{"material": "R-3m Bi₃Se₄(0001) on P2₁/c La₂SiO₅(100)", "family": "metals on semiconductors and insulators", "design": {"substrate": "La2SiO5", "film": "Bi3Se4", "fit": 1}, "method": "One abrupt interface between two stoichiometric slabs in vacuum, at 0 K, with the film strained to the substrate. Indices are on the axes of each space group's standard setting. Each crystal was relaxed beforehand in r²SCAN+rVV10 in VASP. The learned potential PET-MAD ranked its faces and endings, and with D3 chose the arrangement, and but for magnetic metals and some other magnets set the film's thinning and inner displacements and each slab's far face, which DFT holds as they are. r²SCAN+rVV10 in our DFT code (PAW, 480 eV, dipole correction) relaxed up to 6 Å on each side of the interface, and the same atoms of each slab alone, for up to three pairs of endings. The values are those of the pair with the highest work of separation less the cost of its two cuts, which is the potential's less what the bare slabs gain in DFT. Band edges are those of the unstrained bulk crystals in HSE06, plus any spin–orbit shift from r²SCAN in VASP, lined up by the atoms' potentials in each slab's middle, and followed to the interface along any field there.", "check_against_measurements": {"summary": "The barriers were compared with published measurements on 249 pairs, whatever face was measured and with a pair's two barriers related by its measured gap, and were 0.45 eV off for electrons and 0.53 for holes (root mean square), with the largest misses on wide gaps. Their differences between two substrates under one metal beat predicting none, though for electrons only narrowly without the gaps of over 5 eV, but those between two metals on one substrate didn't: they were 0.44 eV off against 0.38, though 70% of those measured at 0.2 eV or more had the right sign. The works were compared with those of 62 pairs, mostly from liquid drops on ceramics or glass and then raised by 28% (the median by which the solid metals' calculated surface energies exceed their liquids' measured surface tensions), and were 0.76 J/m² too high on average, most of all on nitrides, SiC and diamond, and their differences were worse than predicting none (1.04 against 0.54 J/m²). The dipole is unchecked. Where two metals' barriers were calculated to differ by 0.65 eV or more, the measured difference was typically a third of that, so a ranking of metals is the calculation's, and may not hold in real contacts. The 25 electron barriers that were calculated at 0.6 eV or less, with 1.5 eV or more for holes, were 0.5 eV too low on average. About a fifth of the library was added after this comparison: most of its magnets, ordered alloys and semimetals, every crystal of over 24 atoms, and those with Pr, Nd or a noble gas. Eleven electron barriers with those metals, seven of them Cr's, were then 0.77 eV off, or 0.43 without Cr on BN, which was 2.2 eV too low. Three more were stopped unfinished.", "properties": {"electron barrier": {"bar": "missed, with an error in a change of substrate of 0.63 eV, against a bar of 0.40 and 1.31 for predicting no change", "least_change_taken_as_resolved": "0.65 eV"}, "hole barrier": {"bar": "missed, with an error in a change of substrate of 0.80 eV, against a bar of 0.40 and 1.71 for predicting no change", "least_change_taken_as_resolved": "0.8 eV"}}, "failed": {"a barrier's change between two metals on one substrate": "an error of 0.44 eV, against a bar of 0.40 and 0.38 for predicting no change", "work of separation": "an error in a change of 1.04 J/m², against a bar of 0.45 and 0.54 for predicting no change"}}, "known_limit": "Against measurements of liquid metals on crystals with a gap, this method's works of separation did worse than predicting no change. They are those of ideal, clean faces, and can be many times the measured ones, above all on diamond, SiC and nitrides.", "warnings": ["Only those faces of La₂SiO₅ that have small cells were tried, so it may have one of lower energy.", "Nothing tests how far the two crystals would react in time, or whether this interface could be grown. Other faces, endings or oxygen contents can give very different values."], "substrate": {"formula": "La2SiO5", "space_group": "P2_1/c", "lattice_lengths_A": [9.279, 7.502, 7.012], "face": "(100)", "cells_in_the_ending": 1, "outer_planes_before_relaxing": "La₂O₂, O₂ at 0.4 Å, Si₂O₂ at 1.0 Å, O₄ at 2.6 Å", "on_the_relaxed_bare_face": "each element's outermost atom lies at a depth of 0.0 Å for O, 0.1 Å for La and 0.6 Å for Si", "hse06_gap_eV": 6.24, "r2scan_rvv10_gap_without_spin_orbit_coupling_eV": 5.07, "spin_orbit_coupling_included": true, "bare_ionisation_energy_eV": 6.05, "bare_electron_affinity_eV": -0.19}, "film": {"formula": "Bi3Se4", "space_group": "R-3m", "lattice_lengths_A": [4.327, 4.327, 37.874], "face": "(0001)", "cells_in_the_ending": 1, "outer_planes_before_relaxing": "Se, Bi at 1.4 Å", "on_the_relaxed_bare_face": "each element's outermost atom lies at a depth of 0.0 Å for Se and 1.4 Å for Bi", "note": "The lattice lengths are the unstrained crystal's, and the bare levels the strained film's.", "bare_work_function_eV": 4.54}, "fit": "10 cells of Bi₃Se₄(0001) on 3 of La₂SiO₅(100), with [10-10] along [010], in 157.8 Å² and 358 atoms; the film is strained by +0.1% and −2.8% in the plane and +2.3% along its normal", "values": {"electron_barrier_eV": 4.31, "hole_barrier_eV": 1.93, "work_of_separation_J_per_m2": 0.36, "shortest_distance_across_A": 3.0, "interface_dipole_eV": 0.43}, "standard_errors": {}, "definitions": {"electron_barrier_eV": "The substrate's conduction edge less the Fermi level.", "hole_barrier_eV": "The Fermi level less the substrate's valence edge.", "work_of_separation_J_per_m2": "The energy to part the interface into two relaxed slabs, with the film still strained.", "shortest_distance_across_A": "The shortest distance between an atom of the substrate and one of the film.", "interface_dipole_eV": "How far joining raises the film's levels against the substrate's, from where a common vacuum level puts them."}, "search": ["the learned potential PET-MAD, with D3's dispersion, relaxed 32 placings, and has a work of separation of 0.37 J/m² for this one", "La₂SiO₅ ends, before relaxing and in one cell of its face, in La₂O₂, O₂ at 0.4 Å, Si₂O₂ at 1.0 Å, O₄ at 2.6 Å", "Bi₃Se₄ ends, before relaxing and in one cell of its face, in Se, Bi at 1.4 Å"], "other_endings": [], "bonding": "shortest distance across 3.00 Å (Se–O, the film's atom first); contacts within 1.17 times their covalent radii and 0.7 Å of both atoms' shortest: Se–La 5.1 per nm² at 3.23–3.74 Å", "structure": {"cell_A": [[0.0, 7.502, 0.0], [-21.035, 0.0, 0.0], [0.0, 0.0, 50.4]], "symbols": "O O La La O O Si Si O O O O O O La La La La O O O O O O Si Si O O La La O O O O La La O O Si Si O O O O O O La La La La O O O O O O Si Si O O La La O O O O La La O O Si Si O O O O O O La La La La O O O O O O Si Si O O La La O O O O La La O O Si Si O O O O O O La La La La O O O O O O Si Si O O La La O O O O La La O O Si Si O O O O O O La La La La O O O O O O Si Si O O La La O O O O La La O O Si Si O O O O O O La La La La O O O O O O Si Si O O La La O O O O La La O O Si Si O O O O O O La La La La O O O O O O Si Si O O La La O O O O La La O O Si Si O O O O O O La La La La O O O O O O Si Si O O La La O O O O La La O O Si Si O O O O O O La La La La O O O O O O Si Si O O La La O O Se Bi Se Bi Se Bi Se Se Bi Se Bi Se Bi Se Se Bi Se Bi Se Bi Se Se Bi Se Bi Se Bi Se Se Bi Se Bi Se Bi Se Se Bi Se Bi Se Bi Se Se Bi Se Bi Se Bi Se Se Bi Se Bi Se Bi Se Se Bi Se Bi Se Bi Se Se Bi Se Bi Se Bi Se", "substrate_atoms": 288, "positions_from_the_learned_potential_A": [[-10.84, 2.06, 6.55], [-7.33, 1.68, 6.56], [-10.95, 4.42, 6.53], [-7.44, 6.83, 6.53], [-8.64, 4.18, 6.51], [-12.15, 7.06, 6.51], [-11.03, 0.57, 7.14], [-7.52, 3.17, 7.15], [-13.21, 4.18, 7.18], [-9.71, 7.07, 7.18], [-11.27, 0.82, 8.78], [-7.77, 2.93, 8.79], [-10.89, 4.63, 8.78], [-7.39, 6.61, 8.78], [-13.23, 4.69, 9.67], [-9.73, 6.56, 9.66], [-10.0, 2.74, 9.91], [-13.5, 1.01, 9.91], [-12.27, 2.82, 10.79], [-8.76, 0.93, 10.79], [-12.0, 6.49, 10.86], [-8.5, 4.76, 10.86], [-9.9, 3.22, 12.37], [-13.41, 0.53, 12.37], [-12.2, 6.92, 12.43], [-8.69, 4.34, 12.43], [-7.42, 3.47, 13.0], [-10.93, 0.28, 13.0], [-12.1, 2.6, 13.22], [-8.6, 1.15, 13.22], [-12.43, 5.65, 13.38], [-8.93, 5.61, 13.38], [-13.74, 1.86, 15.01], [-10.23, 1.89, 15.01], [-7.06, 4.91, 15.17], [-10.57, 6.35, 15.17], [-11.74, 4.03, 15.39], [-8.23, 7.22, 15.39], [-13.98, 0.58, 15.97], [-10.47, 3.17, 15.97], [-9.26, 4.28, 16.02], [-12.76, 6.97, 16.02], [-7.16, 0.99, 17.54], [-10.67, 2.76, 17.54], [-13.91, 4.7, 17.6], [-10.4, 6.55, 17.6], [-9.16, 4.69, 18.49], [-12.67, 6.57, 18.49], [-12.96, 2.82, 18.69], [-9.46, 0.94, 18.69], [-8.22, 2.8, 19.59], [-11.72, 0.95, 19.59], [-7.95, 6.51, 19.64], [-11.46, 4.74, 19.64], [-12.87, 3.22, 21.17], [-9.36, 0.53, 21.17], [-8.15, 6.92, 21.22], [-11.65, 4.34, 21.22], [-10.39, 3.47, 21.8], [-13.89, 0.28, 21.8], [-8.05, 2.6, 22.02], [-11.56, 1.15, 22.02], [-8.38, 5.65, 22.17], [-11.89, 5.61, 22.17], [-9.69, 1.86, 23.81], [-13.19, 1.89, 23.81], [-10.02, 4.91, 23.96], [-13.53, 6.35, 23.96], [-7.69, 4.03, 24.18], [-11.19, 7.22, 24.18], [-9.93, 0.58, 24.76], [-13.43, 3.17, 24.76], [-12.22, 4.28, 24.81], [-8.71, 6.97, 24.81], [-10.12, 1.02, 26.32], [-13.63, 2.74, 26.32], [-9.85, 4.67, 26.36], [-13.36, 6.55, 26.36], [-12.13, 4.74, 27.3], [-8.62, 6.49, 27.27], [-8.9, 2.8, 27.55], [-12.41, 0.94, 27.52], [-11.23, 2.84, 28.39], [-7.72, 0.88, 28.35], [-10.85, 6.64, 28.36], [-7.36, 4.61, 28.42], [-8.92, 3.32, 30.01], [-12.43, 0.39, 29.95], [-11.11, 6.89, 30.0], [-7.59, 4.31, 30.06], [-13.48, 3.28, 30.62], [-9.97, 0.38, 30.62], [-11.18, 3.07, 30.69], [-7.66, 0.62, 30.66], [-11.32, 5.41, 30.59], [-7.74, 5.76, 30.73], [-3.82, 2.06, 6.55], [-0.32, 1.68, 6.56], [-3.93, 4.42, 6.53], [-0.43, 6.83, 6.53], [-1.63, 4.18, 6.51], [-5.14, 7.06, 6.51], [-4.02, 0.57, 7.14], [-0.51, 3.17, 7.15], [-6.2, 4.18, 7.18], [-2.7, 7.07, 7.18], [-4.26, 0.82, 8.78], [-0.76, 2.93, 8.79], [-3.88, 4.63, 8.78], [-0.37, 6.61, 8.78], [-6.22, 4.69, 9.67], [-2.71, 6.56, 9.66], [-2.99, 2.74, 9.91], [-6.49, 1.01, 9.91], [-5.26, 2.82, 10.79], [-1.75, 0.93, 10.79], [-4.99, 6.49, 10.86], [-1.49, 4.76, 10.86], [-2.89, 3.22, 12.37], [-6.4, 0.53, 12.37], [-5.18, 6.92, 12.43], [-1.68, 4.34, 12.43], [-0.41, 3.47, 13.0], [-3.92, 0.28, 13.0], [-5.09, 2.6, 13.22], [-1.58, 1.15, 13.22], [-5.42, 5.65, 13.38], [-1.92, 5.61, 13.38], [-6.73, 1.86, 15.01], [-3.22, 1.89, 15.01], [-0.05, 4.91, 15.17], [-3.55, 6.35, 15.17], [-4.72, 4.03, 15.39], [-1.22, 7.22, 15.39], [-6.96, 0.58, 15.97], [-3.46, 3.17, 15.97], [-2.25, 4.28, 16.02], [-5.75, 6.97, 16.02], [-0.15, 0.99, 17.54], [-3.66, 2.76, 17.54], [-6.9, 4.7, 17.6], [-3.39, 6.55, 17.6], [-2.15, 4.69, 18.49], [-5.66, 6.57, 18.49], [-5.95, 2.82, 18.69], [-2.44, 0.94, 18.69], [-1.2, 2.8, 19.59], [-4.71, 0.95, 19.59], [-0.94, 6.51, 19.64], [-4.44, 4.74, 19.64], [-5.85, 3.22, 21.17], [-2.35, 0.53, 21.17], [-1.13, 6.92, 21.22], [-4.64, 4.34, 21.22], [-3.38, 3.47, 21.8], [-6.88, 0.28, 21.8], [-1.04, 2.6, 22.02], [-4.55, 1.15, 22.02], [-1.37, 5.65, 22.17], [-4.88, 5.61, 22.17], [-2.68, 1.86, 23.81], [-6.18, 1.89, 23.81], [-3.01, 4.91, 23.96], [-6.52, 6.35, 23.96], [-0.67, 4.03, 24.18], [-4.18, 7.22, 24.18], [-2.91, 0.58, 24.76], [-6.42, 3.17, 24.76], [-5.21, 4.28, 24.81], [-1.7, 6.97, 24.81], [-3.11, 1.01, 26.32], [-6.62, 2.74, 26.32], [-2.84, 4.67, 26.36], [-6.35, 6.56, 26.35], [-5.12, 4.74, 27.29], [-1.61, 6.49, 27.29], [-1.89, 2.8, 27.54], [-5.4, 0.94, 27.52], [-4.22, 2.84, 28.38], [-0.7, 0.89, 28.35], [-3.87, 6.63, 28.34], [-0.34, 4.59, 28.39], [-1.9, 3.35, 30.0], [-5.4, 0.38, 29.98], [-4.08, 6.89, 29.98], [-0.57, 4.33, 30.03], [-6.46, 3.26, 30.61], [-2.92, 0.4, 30.52], [-4.16, 3.08, 30.69], [-0.64, 0.67, 30.66], [-4.25, 5.42, 30.6], [-0.72, 5.82, 30.63], [-17.85, 2.06, 6.55], [-14.34, 1.68, 6.56], [-17.96, 4.42, 6.53], [-14.45, 6.83, 6.53], [-15.65, 4.18, 6.51], [-19.16, 7.06, 6.51], [-18.04, 0.57, 7.14], [-14.53, 3.17, 7.15], [-20.22, 4.18, 7.18], [-16.72, 7.07, 7.18], [-18.28, 0.82, 8.78], [-14.78, 2.93, 8.79], [-17.9, 4.63, 8.78], [-14.4, 6.61, 8.78], [-20.24, 4.69, 9.67], [-16.74, 6.56, 9.66], [-17.01, 2.74, 9.91], [-20.52, 1.01, 9.91], [-19.28, 2.82, 10.79], [-15.77, 0.93, 10.79], [-19.01, 6.49, 10.86], [-15.51, 4.76, 10.86], [-16.92, 3.22, 12.37], [-20.42, 0.53, 12.37], [-19.21, 6.92, 12.43], [-15.7, 4.34, 12.43], [-14.44, 3.47, 13.0], [-17.94, 0.28, 13.0], [-19.11, 2.6, 13.22], [-15.61, 1.15, 13.22], [-19.45, 5.65, 13.38], [-15.94, 5.61, 13.38], [-20.75, 1.86, 15.01], [-17.24, 1.89, 15.01], [-14.07, 4.91, 15.17], [-17.58, 6.35, 15.17], [-18.75, 4.03, 15.39], [-15.24, 7.22, 15.39], [-20.99, 0.58, 15.97], [-17.48, 3.17, 15.97], [-16.27, 4.28, 16.02], [-19.77, 6.97, 16.02], [-14.17, 0.99, 17.54], [-17.68, 2.76, 17.54], [-20.92, 4.7, 17.6], [-17.41, 6.55, 17.6], [-16.17, 4.69, 18.49], [-19.68, 6.57, 18.49], [-19.97, 2.82, 18.69], [-16.47, 0.94, 18.69], [-15.23, 2.8, 19.59], [-18.73, 0.95, 19.59], [-14.96, 6.51, 19.64], [-18.47, 4.74, 19.64], [-19.88, 3.22, 21.17], [-16.37, 0.53, 21.17], [-15.16, 6.92, 21.22], [-18.66, 4.34, 21.22], [-17.4, 3.47, 21.8], [-20.9, 0.28, 21.8], [-15.06, 2.6, 22.02], [-18.57, 1.15, 22.02], [-15.4, 5.65, 22.17], [-18.9, 5.61, 22.17], [-16.7, 1.86, 23.81], [-20.21, 1.89, 23.81], [-17.03, 4.91, 23.96], [-20.54, 6.35, 23.96], [-14.7, 4.03, 24.18], [-18.2, 7.22, 24.18], [-16.94, 0.58, 24.76], [-20.44, 3.17, 24.76], [-19.23, 4.28, 24.81], [-15.73, 6.97, 24.81], [-17.13, 1.03, 26.31], [-20.65, 2.74, 26.32], [-16.86, 4.67, 26.36], [-20.38, 6.55, 26.35], [-19.13, 4.75, 27.32], [-15.63, 6.49, 27.29], [-15.91, 2.79, 27.53], [-19.43, 0.95, 27.48], [-18.24, 2.83, 28.37], [-14.73, 0.89, 28.37], [-17.88, 6.68, 28.28], [-14.37, 4.58, 28.39], [-15.94, 3.32, 30.0], [-19.43, 0.39, 29.94], [-18.12, 6.88, 29.93], [-14.61, 4.31, 30.03], [-20.49, 3.29, 30.62], [-16.97, 0.35, 30.54], [-18.19, 3.02, 30.66], [-14.67, 0.65, 30.67], [-18.33, 5.36, 30.42], [-14.79, 5.79, 30.63], [-7.74, 1.34, 43.89], [-5.63, 0.08, 42.46], [-7.74, 6.29, 40.44], [-5.63, 5.01, 38.77], [-5.65, 7.44, 37.09], [-7.73, 6.13, 35.08], [-5.6, 4.89, 33.64], [-11.95, 1.34, 43.89], [-9.84, 0.08, 42.46], [-11.94, 6.29, 40.44], [-9.84, 5.01, 38.77], [-9.83, 7.45, 37.1], [-11.93, 6.18, 35.05], [-9.85, 4.85, 33.62], [-9.84, 5.09, 43.89], [-7.74, 3.83, 42.46], [-9.84, 2.54, 40.44], [-7.74, 1.26, 38.77], [-7.77, 3.72, 37.07], [-9.9, 2.48, 35.13], [-7.72, 1.19, 33.81], [-16.15, 1.34, 43.89], [-14.05, 0.08, 42.46], [-16.15, 6.29, 40.44], [-14.05, 5.01, 38.77], [-14.04, 7.46, 37.09], [-16.11, 6.2, 35.09], [-14.02, 4.94, 33.64], [-14.05, 5.09, 43.89], [-11.94, 3.83, 42.46], [-14.05, 2.54, 40.44], [-11.94, 1.26, 38.77], [-11.94, 3.8, 37.07], [-14.03, 2.5, 35.1], [-12.02, 1.23, 33.59], [-20.36, 1.34, 43.89], [-18.25, 0.08, 42.46], [-20.36, 6.29, 40.44], [-18.25, 5.01, 38.77], [-18.27, 7.45, 37.09], [-20.39, 6.18, 35.07], [-18.23, 4.91, 33.68], [-18.26, 5.09, 43.89], [-16.15, 3.83, 42.46], [-18.25, 2.54, 40.44], [-16.15, 1.26, 38.77], [-16.17, 3.78, 37.06], [-18.23, 2.52, 35.16], [-16.11, 1.3, 33.67], [-3.53, 1.34, 43.89], [-1.42, 0.08, 42.46], [-3.53, 6.29, 40.44], [-1.43, 5.01, 38.77], [-1.42, 7.45, 37.09], [-3.53, 6.17, 35.05], [-1.46, 4.87, 33.61], [-1.43, 5.09, 43.89], [-20.36, 3.83, 42.46], [-1.43, 2.54, 40.44], [-20.36, 1.26, 38.77], [-20.35, 3.75, 37.06], [-1.43, 2.48, 35.11], [-20.34, 1.19, 33.68], [-5.63, 5.09, 43.89], [-3.53, 3.83, 42.46], [-5.63, 2.54, 40.44], [-3.53, 1.26, 38.77], [-3.51, 3.8, 37.06], [-5.57, 2.5, 35.16], [-3.53, 1.29, 33.63]], "relaxed_positions_A": [[-10.84, 2.06, 6.55], [-7.33, 1.68, 6.56], [-10.95, 4.42, 6.53], [-7.44, 6.83, 6.53], [-8.64, 4.18, 6.51], [-12.15, 7.06, 6.51], [-11.03, 0.57, 7.14], [-7.52, 3.17, 7.15], [-13.21, 4.18, 7.18], [-9.71, 7.07, 7.18], [-11.27, 0.82, 8.78], [-7.77, 2.93, 8.79], [-10.89, 4.63, 8.78], [-7.39, 6.61, 8.78], [-13.23, 4.69, 9.67], [-9.73, 6.56, 9.66], [-10.0, 2.74, 9.91], [-13.5, 1.01, 9.91], [-12.27, 2.82, 10.79], [-8.76, 0.93, 10.79], [-12.0, 6.49, 10.86], [-8.5, 4.76, 10.86], [-9.9, 3.22, 12.37], [-13.41, 0.53, 12.37], [-12.2, 6.92, 12.43], [-8.69, 4.34, 12.43], [-7.42, 3.47, 13.0], [-10.93, 0.28, 13.0], [-12.1, 2.6, 13.22], [-8.6, 1.15, 13.22], [-12.43, 5.65, 13.38], [-8.93, 5.61, 13.38], [-13.74, 1.86, 15.01], [-10.23, 1.89, 15.01], [-7.06, 4.91, 15.17], [-10.57, 6.35, 15.17], [-11.74, 4.03, 15.39], [-8.23, 7.22, 15.39], [-13.98, 0.58, 15.97], [-10.47, 3.17, 15.97], [-9.26, 4.28, 16.02], [-12.76, 6.97, 16.02], [-7.16, 0.99, 17.54], [-10.67, 2.76, 17.54], [-13.91, 4.7, 17.6], [-10.4, 6.55, 17.6], [-9.16, 4.69, 18.49], [-12.67, 6.57, 18.49], [-12.96, 2.82, 18.69], [-9.46, 0.94, 18.69], [-8.22, 2.8, 19.59], [-11.72, 0.95, 19.59], [-7.95, 6.51, 19.64], [-11.46, 4.74, 19.64], [-12.87, 3.22, 21.17], [-9.36, 0.53, 21.17], [-8.15, 6.92, 21.22], [-11.65, 4.34, 21.22], [-10.39, 3.47, 21.8], [-13.89, 0.28, 21.8], [-8.05, 2.6, 22.02], [-11.56, 1.15, 22.02], [-8.38, 5.65, 22.17], [-11.89, 5.61, 22.17], [-9.69, 1.86, 23.81], [-13.19, 1.89, 23.81], [-10.02, 4.91, 23.96], [-13.53, 6.35, 23.96], [-7.69, 4.03, 24.18], [-11.19, 7.22, 24.18], [-9.93, 0.58, 24.76], [-13.43, 3.17, 24.76], [-12.22, 4.28, 24.81], [-8.71, 6.97, 24.81], [-10.12, 1.0, 26.33], [-13.62, 2.74, 26.33], [-9.85, 4.66, 26.4], [-13.36, 6.56, 26.4], [-12.13, 4.73, 27.28], [-8.63, 6.5, 27.26], [-8.89, 2.81, 27.56], [-12.39, 0.93, 27.54], [-11.22, 2.84, 28.4], [-7.71, 0.88, 28.37], [-10.85, 6.63, 28.43], [-7.36, 4.61, 28.47], [-8.91, 3.3, 30.06], [-12.41, 0.42, 30.02], [-11.11, 6.89, 30.07], [-7.59, 4.31, 30.11], [-13.49, 3.29, 30.71], [-9.98, 0.4, 30.7], [-11.18, 3.03, 30.68], [-7.67, 0.65, 30.65], [-11.32, 5.42, 30.71], [-7.75, 5.76, 30.81], [-3.82, 2.06, 6.55], [-0.32, 1.68, 6.56], [-3.93, 4.42, 6.53], [-0.43, 6.83, 6.53], [-1.63, 4.18, 6.51], [-5.14, 7.06, 6.51], [-4.02, 0.57, 7.14], [-0.51, 3.17, 7.15], [-6.2, 4.18, 7.18], [-2.7, 7.07, 7.18], [-4.26, 0.82, 8.78], [-0.76, 2.93, 8.79], [-3.88, 4.63, 8.78], [-0.37, 6.61, 8.78], [-6.22, 4.69, 9.67], [-2.71, 6.56, 9.66], [-2.99, 2.74, 9.91], [-6.49, 1.01, 9.91], [-5.26, 2.82, 10.79], [-1.75, 0.93, 10.79], [-4.99, 6.49, 10.86], [-1.49, 4.76, 10.86], [-2.89, 3.22, 12.37], [-6.4, 0.53, 12.37], [-5.18, 6.92, 12.43], [-1.68, 4.34, 12.43], [-0.41, 3.47, 13.0], [-3.92, 0.28, 13.0], [-5.09, 2.6, 13.22], [-1.58, 1.15, 13.22], [-5.42, 5.65, 13.38], [-1.92, 5.61, 13.38], [-6.73, 1.86, 15.01], [-3.22, 1.89, 15.01], [-0.05, 4.91, 15.17], [-3.55, 6.35, 15.17], [-4.72, 4.03, 15.39], [-1.22, 7.22, 15.39], [-6.96, 0.58, 15.97], [-3.46, 3.17, 15.97], [-2.25, 4.28, 16.02], [-5.75, 6.97, 16.02], [-0.15, 0.99, 17.54], [-3.66, 2.76, 17.54], [-6.9, 4.7, 17.6], [-3.39, 6.55, 17.6], [-2.15, 4.69, 18.49], [-5.66, 6.57, 18.49], [-5.95, 2.82, 18.69], [-2.44, 0.94, 18.69], [-1.2, 2.8, 19.59], [-4.71, 0.95, 19.59], [-0.94, 6.51, 19.64], [-4.44, 4.74, 19.64], [-5.85, 3.22, 21.17], [-2.35, 0.53, 21.17], [-1.13, 6.92, 21.22], [-4.64, 4.34, 21.22], [-3.38, 3.47, 21.8], [-6.88, 0.28, 21.8], [-1.04, 2.6, 22.02], [-4.55, 1.15, 22.02], [-1.37, 5.65, 22.17], [-4.88, 5.61, 22.17], [-2.68, 1.86, 23.81], [-6.18, 1.89, 23.81], [-3.01, 4.91, 23.96], [-6.52, 6.35, 23.96], [-0.67, 4.03, 24.18], [-4.18, 7.22, 24.18], [-2.91, 0.58, 24.76], [-6.42, 3.17, 24.76], [-5.21, 4.28, 24.81], [-1.7, 6.97, 24.81], [-3.11, 1.0, 26.33], [-6.62, 2.75, 26.33], [-2.85, 4.67, 26.4], [-6.35, 6.56, 26.4], [-5.13, 4.73, 27.28], [-1.62, 6.5, 27.27], [-1.88, 2.81, 27.54], [-5.39, 0.92, 27.53], [-4.21, 2.84, 28.39], [-0.69, 0.9, 28.37], [-3.87, 6.61, 28.41], [-0.34, 4.6, 28.44], [-1.89, 3.32, 30.05], [-5.39, 0.4, 30.04], [-4.08, 6.88, 30.05], [-0.56, 4.33, 30.08], [-6.46, 3.28, 30.7], [-2.93, 0.4, 30.62], [-4.15, 3.03, 30.67], [-0.64, 0.7, 30.64], [-4.24, 5.42, 30.71], [-0.72, 5.8, 30.73], [-17.85, 2.06, 6.55], [-14.34, 1.68, 6.56], [-17.96, 4.42, 6.53], [-14.45, 6.83, 6.53], [-15.65, 4.18, 6.51], [-19.16, 7.06, 6.51], [-18.04, 0.57, 7.14], [-14.53, 3.17, 7.15], [-20.22, 4.18, 7.18], [-16.72, 7.07, 7.18], [-18.28, 0.82, 8.78], [-14.78, 2.93, 8.79], [-17.9, 4.63, 8.78], [-14.4, 6.61, 8.78], [-20.24, 4.69, 9.67], [-16.74, 6.56, 9.66], [-17.01, 2.74, 9.91], [-20.52, 1.01, 9.91], [-19.28, 2.82, 10.79], [-15.77, 0.93, 10.79], [-19.01, 6.49, 10.86], [-15.51, 4.76, 10.86], [-16.92, 3.22, 12.37], [-20.42, 0.53, 12.37], [-19.21, 6.92, 12.43], [-15.7, 4.34, 12.43], [-14.44, 3.47, 13.0], [-17.94, 0.28, 13.0], [-19.11, 2.6, 13.22], [-15.61, 1.15, 13.22], [-19.45, 5.65, 13.38], [-15.94, 5.61, 13.38], [-20.75, 1.86, 15.01], [-17.24, 1.89, 15.01], [-14.07, 4.91, 15.17], [-17.58, 6.35, 15.17], [-18.75, 4.03, 15.39], [-15.24, 7.22, 15.39], [-20.99, 0.58, 15.97], [-17.48, 3.17, 15.97], [-16.27, 4.28, 16.02], [-19.77, 6.97, 16.02], [-14.17, 0.99, 17.54], [-17.68, 2.76, 17.54], [-20.92, 4.7, 17.6], [-17.41, 6.55, 17.6], [-16.17, 4.69, 18.49], [-19.68, 6.57, 18.49], [-19.97, 2.82, 18.69], [-16.47, 0.94, 18.69], [-15.23, 2.8, 19.59], [-18.73, 0.95, 19.59], [-14.96, 6.51, 19.64], [-18.47, 4.74, 19.64], [-19.88, 3.22, 21.17], [-16.37, 0.53, 21.17], [-15.16, 6.92, 21.22], [-18.66, 4.34, 21.22], [-17.4, 3.47, 21.8], [-20.9, 0.28, 21.8], [-15.06, 2.6, 22.02], [-18.57, 1.15, 22.02], [-15.4, 5.65, 22.17], [-18.9, 5.61, 22.17], [-16.7, 1.86, 23.81], [-20.21, 1.89, 23.81], [-17.03, 4.91, 23.96], [-20.54, 6.35, 23.96], [-14.7, 4.03, 24.18], [-18.2, 7.22, 24.18], [-16.94, 0.58, 24.76], [-20.44, 3.17, 24.76], [-19.23, 4.28, 24.81], [-15.73, 6.97, 24.81], [-17.12, 1.01, 26.33], [-20.65, 2.75, 26.33], [-16.86, 4.67, 26.4], [-20.38, 6.56, 26.4], [-19.14, 4.74, 27.29], [-15.63, 6.5, 27.27], [-15.9, 2.81, 27.54], [-19.42, 0.93, 27.49], [-18.23, 2.83, 28.38], [-14.72, 0.89, 28.39], [-17.88, 6.66, 28.36], [-14.36, 4.59, 28.45], [-15.92, 3.29, 30.04], [-19.42, 0.42, 29.99], [-18.12, 6.88, 30.0], [-14.61, 4.32, 30.08], [-20.49, 3.29, 30.7], [-16.98, 0.38, 30.63], [-18.19, 2.99, 30.65], [-14.68, 0.69, 30.66], [-18.32, 5.39, 30.56], [-14.79, 5.78, 30.73], [-7.73, 1.41, 43.81], [-5.63, 0.14, 42.38], [-7.73, 6.36, 40.36], [-5.63, 5.08, 38.69], [-5.64, 7.49, 37.05], [-7.72, 6.17, 35.01], [-5.61, 4.91, 33.55], [-11.94, 1.41, 43.81], [-9.83, 0.14, 42.38], [-11.94, 6.36, 40.36], [-9.84, 5.08, 38.69], [-9.84, 7.49, 37.05], [-11.94, 6.19, 34.91], [-9.84, 4.87, 33.56], [-9.84, 5.16, 43.81], [-7.73, 3.89, 42.38], [-9.84, 2.61, 40.36], [-7.73, 1.32, 38.69], [-7.76, 3.77, 37.05], [-9.89, 2.54, 35.1], [-7.71, 1.22, 33.83], [-16.15, 1.41, 43.81], [-14.04, 0.14, 42.38], [-16.15, 6.36, 40.36], [-14.04, 5.08, 38.69], [-14.03, 7.52, 37.05], [-16.09, 6.22, 34.97], [-14.03, 4.93, 33.51], [-14.04, 5.16, 43.81], [-11.94, 3.89, 42.38], [-14.04, 2.61, 40.36], [-11.94, 1.32, 38.69], [-11.93, 3.84, 37.04], [-14.02, 2.56, 35.07], [-12.0, 1.26, 33.61], [-20.35, 1.41, 43.81], [-18.25, 0.14, 42.38], [-20.35, 6.36, 40.36], [-18.25, 5.08, 38.69], [-18.26, 7.46, 37.04], [-20.39, 6.2, 34.95], [-18.22, 4.87, 33.64], [-18.25, 5.16, 43.81], [-16.14, 3.89, 42.38], [-18.25, 2.61, 40.36], [-16.15, 1.32, 38.69], [-16.15, 3.81, 37.04], [-18.23, 2.56, 35.17], [-16.11, 1.29, 33.7], [-3.53, 1.41, 43.81], [-1.42, 0.14, 42.38], [-3.53, 6.36, 40.36], [-1.42, 5.08, 38.69], [-1.41, 7.51, 37.05], [-3.53, 6.19, 34.92], [-1.48, 4.89, 33.5], [-1.42, 5.16, 43.81], [-20.35, 3.89, 42.38], [-1.42, 2.61, 40.36], [-20.35, 1.32, 38.69], [-20.36, 3.77, 37.04], [-1.45, 2.56, 35.06], [-20.35, 1.21, 33.71], [-5.63, 5.16, 43.81], [-3.52, 3.89, 42.38], [-5.63, 2.61, 40.36], [-3.53, 1.32, 38.69], [-3.51, 3.85, 37.03], [-5.58, 2.57, 35.13], [-3.55, 1.32, 33.64]], "largest_force_eV_per_A": 0.044}, "run_times": ["structure search with the learned potential PET-MAD and D3 (358 atoms): 984 s on 16 vCPUs (AMD EPYC).", "r²SCAN+rVV10 potentials and edges of a bulk crystal in our DFT code (32 atoms): 19 s on 16 vCPUs (Intel Xeon).", "HSE06 band edges of a bulk crystal in our DFT code (32 atoms): 12 s on 60 vCPUs (AMD EPYC).", "r²SCAN+rVV10 relaxation of a slab in our DFT code (358 atoms): 1,592 s on 60 vCPUs (Intel Xeon).", "r²SCAN+rVV10 single point of a slab in our DFT code, 2 runs (288 to 358 atoms): 245 to 719 s each on 60 vCPUs (Intel Xeon).", "r²SCAN+rVV10 relaxation of a slab in our DFT code, 2 runs (70 to 288 atoms): 31 to 696 s each on 16 vCPUs (AMD EPYC).", "r²SCAN+rVV10 single point of a slab in our DFT code (70 atoms): 56 s on 16 vCPUs (Intel Xeon).", "r²SCAN+rVV10 relaxation of a slab in our DFT code, with no result as it stopped with an error, 2 runs: 761 to 904 s each on 16 vCPUs (Intel Xeon)."]}